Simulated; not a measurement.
{"formula": "CaZn2(AsO4)2", "space_group": "P-1", "property": "elastic stiffness", "method": {"name": "r²SCAN, from the stresses under strains of about 1% with the atoms relaxed, at 0 K", "program": "dft", "known_error": "In our tests of r²SCAN on semiconductors and insulators without moments, the bulk modulus was typically 6% from the measured one (167 crystals), and the shear modulus 4%, mostly too high (57)."}, "notes": ["The constants are the independent ones, in Voigt's notation, with x along a and y in the plane of a and b.", "The first three moduli are a polycrystal's, as Hill's means of Reuss's and Voigt's bounds, and they give the sound speeds and the Debye temperature. The hydrostatic bulk modulus is a single crystal's, in the limit of zero pressure. The minimum conductivity is Cahill's estimate of what vibrations alone would carry in the same solid fully disordered, at high temperature, and isn't the crystal's.", "An elastically stable crystal can still have unstable vibrations.", "The remaining notes are on the crystal's structure and ground state.", "The gap in r²SCAN is typically 20 to 30% too narrow, by our tests."], "structure": {"cell": {"a": 5.171, "b": 8.49, "c": 9.09, "alpha": 112.83, "beta": 101.92, "gamma": 95.42}, "sites": [["Ca", "2i", 0.2285, 0.2291, 0.0621], ["Zn", "2i", 0.1677, 0.4208, 0.7212], ["Zn", "2i", 0.3669, 0.1111, 0.4214], ["As", "2i", 0.1173, 0.7789, 0.6889], ["As", "2i", 0.313, 0.7061, 0.1679], ["O", "2i", 0.021, 0.4007, 0.2965], ["O", "2i", 0.0315, 0.9468, 0.8313], ["O", "2i", 0.0263, 0.3357, 0.8661], ["O", "2i", 0.0678, 0.2237, 0.4934], ["O", "2i", 0.3809, 0.7667, 0.025], ["O", "2i", 0.4353, 0.8747, 0.359], ["O", "2i", 0.4463, 0.5388, 0.1886], ["O", "2i", 0.4471, 0.7851, 0.697]], "relaxed_in": "r²SCAN", "starting_structure": "a guess, made by putting other elements into another crystal's structure, and relaxing or resizing it with learned potentials"}, "values": {"bulk_modulus_GPa": 59.2, "shear_modulus_GPa": 27.2, "young_modulus_GPa": 70.8, "poisson_ratio": 0.3, "elastically_stable": true, "elastic_constants_GPa": {"C11": 108, "C12": 48.5, "C13": 36.4, "C22": 88.9, "C23": 43.6, "C33": 97.9, "C44": 25.3, "C55": 34.4, "C66": 31.5, "C14": -14.2, "C15": 2.5, "C16": -5.7, "C24": 0.9, "C25": -4.0, "C26": -10.5, "C34": 2.6, "C35": 1.8, "C36": -12.3, "C45": -2.8, "C46": -2.4, "C56": -10.8}, "density_g_per_cm3": 4.22, "hydrostatic_bulk_modulus_GPa": 57.0, "bulk_modulus_bounds_GPa": [57.0, 61.3], "shear_modulus_bounds_GPa": [25.1, 29.3], "universal_anisotropy_index": 0.91, "bulk_over_shear_modulus": 2.17, "young_moduli_along_x_y_z_GPa": [70.0, 55.4, 72.2], "linear_compressibilities_along_x_y_z_per_TPa": [5.0, 6.29, 6.25], "longitudinal_sound_speed_km_per_s": 4.76, "transverse_sound_speed_km_per_s": 2.54, "mean_sound_speed_km_per_s": 2.84, "debye_temperature_K": 354, "minimum_lattice_thermal_conductivity_W_per_m_K": 0.96}, "ground_state": {"method": "r²SCAN", "program": "dft", "energy_above_hull_meV_per_atom": 0, "magnetic_order": "none"}, "run_times": {"this_property": ["r²SCAN relaxation in a fixed cell for the elastic constants, 13 runs (26 atoms, 54 k-points): from 16 s (2 steps) to 31 s (6 steps) on 16 vCPUs (AMD EPYC), summing to 5.6 min."]}}